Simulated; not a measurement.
{"title": "Ordered monolayers of R–COOH (R = ethyl) on bare anatase TiO₂(101)", "method": "Plane-wave PAW DFT in VASP 6.6.1, at 0 K with no vibrations. rev-vdW-DF2 relaxed the structures, and r²SCAN+rVV10, optB88-vdW and BEEF-vdW are single points on those. The three vdW-DFs use VASP's recommended PAW datasets at 500 eV, and r²SCAN+rVV10 harder ones at 600 eV. The single points have real-space projectors, a dipole correction and on a metal a finer mesh of k-points than the relaxations. Smearing is Gaussian, of 0.15 eV on a metal and otherwise 0.03, and energies are extrapolated to none. At each density, rigid molecules with extended chains were packed from random starts, the learned potential PET-MAD-S with D3 relaxed and varied the best of those, and DFT relaxed the lowest few. The free molecule is the lowest of up to four conformers, with its chain extended. A second search on the potential began from the lowest arrangements of the heads and their protons that it had found with ethyl tails.", "known_errors": "This kind of calculation missed our marks against measured monolayers, each of which was compared at its measured density, or else at the one with the lowest energy per molecule. For 33 layers the change of work function was off by 0.5 to 0.6 eV (69 to 87%, by the functional), mostly too negative, which is about as poor as guessing one value. Only 8 of those were measured from a clean face, and there rev-vdW-DF2 was off by 0.4 eV (56%). The tilts of 22 were off by 23° (109%), mostly too large. The thicknesses of 13 were off by 18%, and the densities of 18 by 19%, both mostly too small. The energies are unchecked. A second, harder search of 55 random layers found a packing over 0.1 eV lower for 3 of them, by up to 0.3 eV (16%). It moved their changes of work function, which depend strongly on the packing, by about 0.14 eV (12%) on average, and by up to 1.6 eV. Finer k-points moved 16 layers' energies by at most 0.02 eV (0.3% on average). The layer is a perfect crystal with at most three molecules in its cell, on a flat face. So small a cell can space the heads unevenly, which overstates a layer's crowding. A real layer has disordered chains, domains and pinholes, and may rebuild the face, as thiolates do on Cu, Ag and Au by binding adatoms. The search started from the stated form of the head, with acidic protons free to move, so another form may be lower. No barrier to forming the layer, or to its falling apart, was calculated. The energies leave out the entropy that a gas loses on binding, and any solvent, so they don't by themselves say which density forms. ", "face": {"name": "bare anatase TiO₂(101)", "made": "The slab was cut from the bulk crystal, with 4 corrugated layers, of which the lowest is held. Its back is bare and relaxed. It keeps the lattice constants of r²SCAN+rVV10, and was relaxed again in each layer's own cell."}, "molecule": {"formula": "C₃H₆O₂", "smiles": "OC(=O)CC", "R": "ethyl"}, "equation": "R–COOH → RCOO* + H*", "notation": "* marks what is on the face, and a negative energy is downhill from the clean face and the gas. The H* is on one of the face's anions. A tilt is from the face's normal, and the thickness runs from the clean face's highest atom to each molecule's highest, both other than H, and is averaged over the cell's molecules. The change of work function is that of the vacuum level over the face, against that under the slab. It leaves out band bending.", "layers": [{"molecules_per_nm²": 5.17, "area_per_molecule_Å²": 19.3, "molecules_in_the_cell": 2, "k_points": "3×3", "energy_of_the_equation_per_molecule_eV": {"rev-vdW-DF2": -1.33, "r²SCAN+rVV10": -1.46, "optB88-vdW": -1.51, "BEEF-vdW": -1.01}, "energy_per_area_in_rev-vdW-DF2_eV_per_nm²": -6.9, "change_of_work_function_eV": {"rev-vdW-DF2": -1.74, "r²SCAN+rVV10": -1.75, "optB88-vdW": -1.74, "BEEF-vdW": -1.66}, "thickness_Å": 4.8, "each_molecule's_bonds_to_the_face_Å": ["O–Ti 1.97", "O–Ti 2.13"], "packings_relaxed_with_the_potential": 435, "DFT's_other_packings_above_it_eV_per_molecule": [0.0, 0.21], "notes_on_the_results": {"doubts": ["Protons moved as it relaxed. In each cell the molecules have given 1 to the face, where by the equation they give 2. The values are of the relaxed structure."]}}, {"molecules_per_nm²": 3.45, "area_per_molecule_Å²": 29.0, "molecules_in_the_cell": 2, "k_points": "2×2", "energy_of_the_equation_per_molecule_eV": {"rev-vdW-DF2": -1.41, "r²SCAN+rVV10": -1.58, "optB88-vdW": -1.59, "BEEF-vdW": -1.02}, "energy_per_area_in_rev-vdW-DF2_eV_per_nm²": -4.8, "change_of_work_function_eV": {"rev-vdW-DF2": -1.39, "r²SCAN+rVV10": -1.37, "optB88-vdW": -1.38, "BEEF-vdW": -1.29}, "thickness_Å": 3.4, "each_molecule's_bonds_to_the_face_Å": ["O–Ti 2.01", "O–Ti 2.04, O–Ti 2.05"], "packings_relaxed_with_the_potential": 444, "DFT's_other_packings_above_it_eV_per_molecule": [0.05, 0.09]}, {"molecules_per_nm²": 2.58, "area_per_molecule_Å²": 38.7, "molecules_in_the_cell": 1, "k_points": "3×3", "energy_of_the_equation_per_molecule_eV": {"rev-vdW-DF2": -1.38, "r²SCAN+rVV10": -1.6, "optB88-vdW": -1.58, "BEEF-vdW": -0.97}, "energy_per_area_in_rev-vdW-DF2_eV_per_nm²": -3.6, "change_of_work_function_eV": {"rev-vdW-DF2": -1.56, "r²SCAN+rVV10": -1.56, "optB88-vdW": -1.55, "BEEF-vdW": -1.48}, "thickness_Å": 3.1, "each_molecule's_bonds_to_the_face_Å": ["O–Ti 2.06, O–Ti 2.08"], "packings_relaxed_with_the_potential": 175, "DFT's_other_packings_above_it_eV_per_molecule": [0.01, 0.1]}], "between_the_densities": {"molecules_per_nm²_with_the_lowest_energy_per_molecule": {"rev-vdW-DF2": 3.45, "r²SCAN+rVV10": 2.58, "optB88-vdW": 3.45, "BEEF-vdW": 3.45}, "one_density_is_within_0.05_eV_of_the_lowest_in_every_method": true, "energy_of_each_added_molecule_eV": {"from 2.58 to 3.45 per nm²": {"rev-vdW-DF2": -1.5, "r²SCAN+rVV10": -1.5, "optB88-vdW": -1.6, "BEEF-vdW": -1.2}, "from 3.45 to 5.17 per nm²": {"rev-vdW-DF2": -1.2, "r²SCAN+rVV10": -1.2, "optB88-vdW": -1.3, "BEEF-vdW": -1.0}}, "note": "An added molecule's energy is a small difference between two layers, which magnifies their errors several times."}, "structure_of_one_layer": {"molecules_per_nm²": 5.17, "cell_Å": [[1.888, 5.124, 0.0], [-7.55, 0.0, 0.0], [0.0, 0.0, 36.0]], "atoms_Å": ["O -3.78 1.53 1.00 held", "Ti -3.78 3.12 1.88 held", "O -5.66 3.63 1.66 held", "O -3.78 5.08 2.40 held", "Ti -3.78 0.34 2.41 held", "O -3.78 2.17 3.38 held", "O -5.66 5.04 4.48", "Ti 0.00 1.65 5.33", "O -5.66 2.07 5.40", "O 0.00 3.57 5.98", "Ti -5.66 3.94 6.06", "O -0.00 0.63 6.89", "O -5.67 3.55 8.03", "Ti 0.00 0.23 8.84", "O -5.66 0.63 8.92", "O 0.00 2.10 9.56", "Ti -5.66 2.50 9.63", "O -5.65 4.30 10.41", "O -5.63 2.11 11.57", "Ti -5.65 3.97 12.40", "O 0.01 4.39 12.41", "O 0.01 0.70 13.13", "Ti -5.65 1.14 13.16", "O -5.67 2.88 13.93", "O -0.00 1.53 1.00 held", "Ti -0.00 3.12 1.88 held", "O -1.89 3.63 1.66 held", "O -0.00 5.08 2.40 held", "Ti -0.00 0.34 2.41 held", "O -0.00 2.17 3.38 held", "O -1.89 5.03 4.48", "Ti -3.77 1.65 5.32", "O -1.89 2.07 5.39", "O -3.77 3.57 5.99", "Ti -1.89 3.93 6.08", "O -3.76 0.63 6.89", "O -1.88 3.54 8.05", "Ti -3.77 0.23 8.81", "O -1.89 0.63 8.94", "O -3.77 2.11 9.53", "Ti -1.89 2.48 9.68", "O -1.88 4.32 10.42", "O -1.92 2.14 11.64", "Ti -1.88 4.00 12.33", "O -3.76 4.36 12.44", "O -3.77 0.68 13.21", "Ti -1.86 1.09 13.27", "O -1.82 2.91 13.98", "O 0.06 5.53 15.12", "C -0.52 5.08 16.19", "O -1.19 4.03 16.23", "C -0.35 5.94 17.43", "C -0.37 5.15 18.74", "H -1.18 6.68 17.40", "H 0.56 6.54 17.32", "H -0.29 5.82 19.60", "H -1.30 4.57 18.84", "H 0.47 4.43 18.78", "O -3.86 5.57 15.17", "C -3.95 6.18 16.26", "O -3.92 7.49 16.36", "C -4.11 5.40 17.54", "C -4.18 6.23 18.82", "H -3.26 4.68 17.55", "H -5.01 4.77 17.40", "H -4.29 5.57 19.69", "H -3.26 6.82 18.96", "H -5.03 6.92 18.80", "H -1.55 3.32 14.89", "H -5.73 2.75 15.37"]}, "run_times": ["rev-vdW-DF2 relaxation of a molecule in VASP, with the learned potential PET-MAD-S choosing the steps, 2 runs (11 atoms): 170 to 171 s each on 32 vCPUs (AMD EPYC, Intel Xeon).", "single points of a molecule in VASP, in rev-vdW-DF2, optB88-vdW, BEEF-vdW (11 atoms): 216 s on 32 vCPUs (AMD EPYC).", "single points of a molecule in VASP, in r²SCAN+rVV10 (11 atoms): 245 s on 32 vCPUs (AMD EPYC).", "search over packings with the learned potential PET-MAD-S and D3, 10 runs (70 to 94 atoms): 416 to 1,439 s each on 32 vCPUs (AMD EPYC, Intel Xeon).", "rev-vdW-DF2 relaxation in VASP, with the learned potential PET-MAD-S choosing the steps, 12 runs (59 to 94 atoms): 503 to 1,159 s each on 32 vCPUs (AMD EPYC, Intel Xeon).", "rev-vdW-DF2 relaxation in VASP, with the learned potential PET-MAD-S choosing the steps, 3 runs (48 atoms): 684 to 1,166 s each on 16 vCPUs (AMD EPYC).", "single points in VASP, in rev-vdW-DF2, optB88-vdW, BEEF-vdW, 4 runs (59 to 94 atoms): 420 to 759 s each on 32 vCPUs (AMD EPYC, Intel Xeon).", "single points in VASP, in r²SCAN+rVV10, 5 runs (48 to 94 atoms): 974 to 1,659 s each on 32 vCPUs (AMD EPYC).", "single points in VASP, in rev-vdW-DF2, with spin, 3 runs (59 to 94 atoms): 380 to 595 s each on 32 vCPUs (AMD EPYC).", "single points in VASP, in rev-vdW-DF2, optB88-vdW, BEEF-vdW (48 atoms): 740 s on 16 vCPUs (AMD EPYC).", "search over packings with the learned potential PET-MAD-S and D3, 5 runs (59 atoms): 293 to 462 s each on 16 vCPUs (AMD EPYC, Intel Xeon)."]}